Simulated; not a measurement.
{"formula": "Ba3BiPd2O9", "space_group": "C2/c", "property": "orbital make-up of the electronic states", "method": {"name": "r²SCAN, with Löwdin's projections of the states", "program": "our DFT code", "known_error": "In our tests on 61 crystals, our DFT code and VASP agreed within 0.05 eV on a centre and 1 point on a share nine times in ten, but another choice of orbitals often changes a share by 10 to 60% of itself, and typically moves a centre by 0.1 eV, or by 0.3 for an early metal's d and 0.7 for a metal's p."}, "notes": ["Our DFT code projects the states on free atoms' orbitals, made orthogonal by Löwdin's method, and our own script averages over energy, so counts and shares are approximate.", "A shell's centre is the mean energy of the middle 80% of its filled states, over all its element's atoms, and its marks are the means around their 10% and 90% points. Its count includes its share of the bonds, so a formally empty shell has one too.", "What a shell has below the lowest energy that is counted, as in the 2s bands of N, O and F, is left out, so its count can be short.", "Energies are from the Fermi level, and states are counted down to −12 eV, or −17 for Ba 5p and Bi 6s. A shell may have gaps between its marks, so its centre is a mean and needn't be a level. Weight in a distant band can pull a mark far out, and the centre too.", "Densities of states are of both spins, and are converged to about 5%, except beside narrow peaks and in dips. Those at the Fermi level are averaged over about 0.1 eV, so beside a steep edge they take in its tail.", "The rest of the states lies in shells that aren't named, such as most elements' outer s, or in no orbital, as between the atoms. Most metals' empty p shells aren't projected on, so their neighbours' counts and shares take in part of that weight.", "The empty d shell of Ba is projected on for the shares, and not for the counts.", "The d shell of Ba is wide enough to take in part of the neighbours' states, so its weight at the Fermi level can be too high.", "These states are calculated without spin–orbit coupling, which would split Ba 5p and Bi 6p."], "values": {"filled_shells": {"Ba 5p": {"electrons_per_atom": 5.9, "centre_eV": -11.47, "lower_mark_eV": -11.7, "upper_mark_eV": -10.5}, "Bi 6s": {"electrons_per_atom": 1.2, "centre_eV": -9.11, "lower_mark_eV": -10.1, "upper_mark_eV": -1.2}, "Bi 6p": {"electrons_per_atom": 1.1, "centre_eV": -5.18, "lower_mark_eV": -6.6, "upper_mark_eV": -2.3}, "Pd 4d": {"electrons_per_atom": 7.9, "centre_eV": -4.01, "lower_mark_eV": -6.2, "upper_mark_eV": -1.0}, "O 2p": {"electrons_per_atom": 5.1, "centre_eV": -2.91, "lower_mark_eV": -6.0, "upper_mark_eV": -1.1}}, "states_at_the_fermi_level_per_eV_per_atom": 0.28, "mean_states_per_eV_per_atom_in_ranges_from_the_fermi_level": {"−1.5 to 0 eV": 0.57, "−0.3 to 0 eV": 0.22, "0 to 0.3 eV": 0.16, "0 to 1.5 eV": 0.14}, "shares_at_the_fermi_level_percent": {"O 2p": 56, "Pd 4d": 23, "Bi 6s": 11, "Ba 5d": 2, "the rest": 7}, "states_at_the_fermi_level_per_eV_per_atom_of_its_element": {"Ba 5d": 0.024, "Bi 6s": 0.49, "Bi 6p": 0.011, "Pd 4d": 0.5, "O 2p": 0.26}}, "structure": {"cell": {"a": 5.876, "b": 10.144, "c": 14.818, "beta": 91.65}, "sites": [["Ba", "4e", 0, 0.0045, 0.25], ["Ba", "8f", 0.0108, 0.3342, 0.5961], ["Bi", "4a", 0, 0, 0], ["Pd", "8f", 0.0139, 0.3342, 0.1597], ["O", "4e", 0, 0.4869, 0.25], ["O", "8f", 0.0386, 0.1636, 0.0906], ["O", "8f", 0.2075, 0.4093, 0.4344], ["O", "8f", 0.216, 0.0893, 0.9031], ["O", "8f", 0.2256, 0.2616, 0.2589]], "relaxed_in": "r²SCAN", "starting_structure": "a guess, made by putting other elements into another crystal's structure, and relaxing or resizing it with learned potentials"}, "ground_state": {"method": "r²SCAN", "program": "our DFT code", "energy_above_hull_meV_per_atom": 27, "magnetic_order": "none"}, "notes_on_the_results": {"notes": ["Within 1.5 eV of the Fermi level the density of states, per eV and atom and averaged over about 0.1 eV, is highest (1.17) at the lower end of that range. Unaveraged, it is under 0.002, as in a gap or a very light band, from about +0.92 to +1.12 eV."]}, "run_times": {"this_property": ["Our DFT code, r²SCAN single point with density of states, 2 runs (30 atoms, 147 k-points, 845-point k-mesh for the density of states): 1.9 to 2.4 min each on 16 vCPUs (AMD EPYC).", "Of these, the runs added for the analysis of the shells (methods run: r²SCAN) used 30 vCPU-minutes.", "Of these, the runs added for the analysis of the Fermi level (methods run: r²SCAN) used 38 vCPU-minutes.", "A calculation may also rest on runs that weren't added for it."]}}